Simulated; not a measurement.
{"material": "Im-3m Cs(110) on Fddd Sc₂Se₃(111)", "family": "metals on semiconductors and insulators", "design": {"substrate": "Sc2Se3", "film": "Cs", "fit": 1}, "method": "One abrupt interface between two stoichiometric slabs in vacuum, at 0 K, with the film strained to the substrate. Indices are on the axes of each space group's standard setting. Each crystal was relaxed beforehand in r²SCAN+rVV10 in VASP. The learned potential PET-MAD ranked its faces and endings, and with D3 chose the arrangement, and but for magnetic metals and some other magnets set the film's thinning and inner displacements and each slab's far face, which DFT holds as they are. r²SCAN+rVV10 in our DFT code (PAW, 480 eV, dipole correction) relaxed up to 6 Å on each side of the interface, and the same atoms of each slab alone, for up to three pairs of endings. The values are those of the pair with the highest work of separation less the cost of its two cuts, which is the potential's less what the bare slabs gain in DFT. Band edges are those of the unstrained bulk crystals in HSE06, plus any spin–orbit shift from r²SCAN in VASP, lined up by the atoms' potentials in each slab's middle, and followed to the interface along any field there.", "check_against_measurements": {"summary": "The barriers were compared with published measurements on 249 pairs, whatever face was measured and with a pair's two barriers related by its measured gap, and were 0.45 eV off for electrons and 0.53 for holes (root mean square), with the largest misses on wide gaps. Their differences between two substrates under one metal beat predicting none, though for electrons only narrowly without the gaps of over 5 eV, but those between two metals on one substrate didn't: they were 0.44 eV off against 0.38, though 70% of those measured at 0.2 eV or more had the right sign. The works were compared with those of 62 pairs, mostly from liquid drops on ceramics or glass and then raised by 28% (the median by which the solid metals' calculated surface energies exceed their liquids' measured surface tensions), and were 0.76 J/m² too high on average, most of all on nitrides, SiC and diamond, and their differences were worse than predicting none (1.04 against 0.54 J/m²). The dipole is unchecked. Where two metals' barriers were calculated to differ by 0.65 eV or more, the measured difference was typically a third of that, so a ranking of metals is the calculation's, and may not hold in real contacts. The 25 electron barriers that were calculated at 0.6 eV or less, with 1.5 eV or more for holes, were 0.5 eV too low on average. About a fifth of the library was added after this comparison: most of its magnets, ordered alloys and semimetals, every crystal of over 24 atoms, and those with Pr, Nd or a noble gas. Eleven electron barriers with those metals, seven of them Cr's, were then 0.77 eV off, or 0.43 without Cr on BN, which was 2.2 eV too low. Three more were stopped unfinished.", "properties": {"electron barrier": {"bar": "missed, with an error in a change of substrate of 0.63 eV, against a bar of 0.40 and 1.31 for predicting no change", "least_change_taken_as_resolved": "0.65 eV"}, "hole barrier": {"bar": "missed, with an error in a change of substrate of 0.80 eV, against a bar of 0.40 and 1.71 for predicting no change", "least_change_taken_as_resolved": "0.8 eV"}}, "failed": {"a barrier's change between two metals on one substrate": "an error of 0.44 eV, against a bar of 0.40 and 0.38 for predicting no change", "work of separation": "an error in a change of 1.04 J/m², against a bar of 0.45 and 0.54 for predicting no change"}}, "known_limit": "Against measurements of liquid metals on crystals with a gap, this method's works of separation did worse than predicting no change. They are those of ideal, clean faces, and can be many times the measured ones, above all on diamond, SiC and nitrides. Our DFT code often warns that a k-mesh, which is shifted off Γ, lacks the crystal's symmetry. For 107 bulk crystals with that warning, the HSE06 gaps were within 0.1 eV of VASP's. Its effect on the slabs is untested.", "warnings": ["Nothing tests how far the two crystals would react in time, or whether this interface could be grown. Other faces, endings or oxygen contents can give very different values."], "caution": "Some of these results are doubtful; see the notes after them.", "substrate": {"formula": "Sc2Se3", "space_group": "Fddd", "lattice_lengths_A": [7.689, 10.84, 23.003], "face": "(111)", "cells_in_the_ending": 1, "outer_planes_before_relaxing": "Se, ScSe at 1.0 Å, Se at 1.5 Å, ScSe at 2.0 Å", "on_the_relaxed_bare_face": "each element's outermost atom lies at a depth of 0.0 Å for Se and 1.4 Å for Sc", "hse06_gap_eV": 1.25, "r2scan_rvv10_gap_without_spin_orbit_coupling_eV": 0.9, "spin_orbit_coupling_included": true, "bare_ionisation_energy_eV": 6.21, "bare_electron_affinity_eV": 4.96}, "film": {"formula": "Cs", "space_group": "Im-3m", "lattice_lengths_A": [6.161, 6.161, 6.161], "face": "(110)", "cells_in_the_ending": 1, "outer_planes_before_relaxing": "Cs, Cs at 4.4 Å", "note": "The lattice lengths are the unstrained crystal's, and the bare levels the strained film's.", "bare_work_function_eV": 2.14}, "fit": "6 cells of Cs(110) on 2 of Sc₂Se₃(111), with [001] along [10-1], in 158.4 Å² and 178 atoms; the film is strained by +1.6% and −3.2% in the plane and +0.1% along its normal", "values": {"electron_barrier_eV": 0.15, "hole_barrier_eV": 1.1, "work_of_separation_J_per_m2": 0.89, "shortest_distance_across_A": 3.32, "interface_dipole_eV": -2.96}, "standard_errors": {"electron_barrier_eV": 0.2, "hole_barrier_eV": 0.2, "interface_dipole_eV": 0.2}, "definitions": {"electron_barrier_eV": "The substrate's conduction edge less the Fermi level.", "hole_barrier_eV": "The Fermi level less the substrate's valence edge.", "work_of_separation_J_per_m2": "The energy to part the interface into two relaxed slabs, with the film still strained.", "shortest_distance_across_A": "The shortest distance between an atom of the substrate and one of the film.", "interface_dipole_eV": "How far joining raises the film's levels against the substrate's, from where a common vacuum level puts them.", "standard_errors": "Rough allowances for tied endings, a field in a slab, charge in r²SCAN's bands or a semimetal's gap on the k-mesh. They aren't statistical, and leave out the method's own error."}, "search": ["the learned potential PET-MAD, with D3's dispersion, relaxed 32 placings, and has a work of separation of 0.88 J/m² for this one", "Sc₂Se₃ ends, before relaxing and in one cell of its face, in Se, ScSe at 1.0 Å, Se at 1.5 Å, ScSe at 2.0 Å"], "other_endings": [], "bonding": "shortest distance across 3.32 Å (Cs–Se, the film's atom first); contacts within 1.17 times their covalent radii and 0.7 Å of both atoms' shortest: Cs–Se 15.1 per nm² at 3.32–3.97 Å, Cs–Sc 1.9 per nm² at 3.81–4.03 Å", "structure": {"cell_A": [[2.224, 11.922, 0.0], [-13.29, 0.0, 0.0], [0.0, 0.0, 48.0]], "symbols": "Se Sc Se Se Sc Se Sc Se Se Sc Sc Se Se Sc Se Sc Se Se Sc Se Se Sc Se Se Sc Se Sc Se Se Sc Sc Se Se Sc Se Sc Se Se Sc Se Se Sc Se Se Sc Se Sc Se Se Sc Sc Se Se Sc Se Sc Se Se Sc Se Se Sc Se Se Sc Se Sc Se Se Sc Sc Se Se Sc Se Sc Se Se Sc Se Se Sc Se Se Sc Se Sc Se Se Sc Sc Se Se Sc Se Sc Se Se Sc Se Se Sc Se Se Sc Se Sc Se Se Sc Sc Se Se Sc Se Sc Se Se Sc Se Se Sc Se Se Sc Se Sc Se Se Sc Sc Se Se Sc Se Sc Se Se Sc Se Se Sc Se Se Sc Se Sc Se Se Sc Sc Se Se Sc Se Sc Se Se Sc Se Cs Cs Cs Cs Cs Cs Cs Cs Cs Cs Cs Cs Cs Cs Cs Cs Cs Cs", "substrate_atoms": 160, "positions_from_the_learned_potential_A": [[-5.08, 8.72, 6.66], [1.2, 6.74, 8.08], [-13.16, 0.54, 7.79], [-3.32, 2.43, 8.32], [1.41, 10.23, 8.73], [0.06, 4.42, 8.76], [-4.48, 0.4, 9.44], [-3.23, 6.23, 9.3], [0.06, 8.08, 9.94], [-1.1, 2.01, 9.63], [-4.33, 3.92, 10.25], [-3.21, 9.91, 10.34], [0.09, 11.68, 10.66], [-1.02, 5.76, 10.83], [-5.59, 1.73, 11.34], [-4.35, 7.62, 11.36], [-2.15, 3.55, 11.76], [-5.45, 5.36, 12.3], [-4.4, 11.36, 12.3], [-2.19, 7.18, 12.82], [1.2, 9.09, 13.31], [-3.27, 4.92, 13.81], [-2.17, 10.91, 13.83], [-1.06, 0.8, 14.35], [-3.27, 8.65, 14.83], [-4.38, 2.71, 14.87], [0.05, 10.47, 15.32], [-1.07, 4.53, 15.35], [-4.35, 6.36, 15.81], [-5.49, 0.42, 15.83], [-2.17, 2.28, 16.34], [-1.09, 8.26, 16.36], [-4.37, 10.09, 16.83], [-5.49, 4.15, 16.85], [-1.06, 11.91, 17.31], [-2.17, 5.97, 17.35], [0.04, 1.9, 17.83], [-3.27, 3.72, 18.34], [-2.17, 9.7, 18.36], [0.01, 5.53, 18.87], [-3.25, 7.44, 19.36], [-1.07, 3.27, 19.86], [0.03, 9.26, 19.88], [-3.28, 11.07, 20.4], [-1.07, 7.0, 20.88], [-2.19, 1.06, 20.92], [-4.39, 8.82, 21.37], [-5.52, 2.88, 21.4], [-2.15, 4.71, 21.86], [-1.07, 10.69, 21.88], [0.03, 0.63, 22.39], [1.11, 6.61, 22.41], [-2.17, 8.44, 22.88], [-3.3, 2.5, 22.9], [1.14, 10.26, 23.36], [0.03, 4.32, 23.4], [-4.4, 0.25, 23.88], [-1.07, 2.07, 24.39], [0.03, 8.05, 24.41], [-4.44, 3.88, 24.92], [-1.05, 5.79, 25.41], [-5.52, 1.62, 25.79], [-4.41, 7.62, 25.96], [-1.04, 9.45, 26.53], [-5.52, 5.35, 26.82], [-4.3, 11.19, 26.86], [-2.17, 7.19, 27.36], [-3.32, 1.26, 27.56], [-0.06, 3.04, 27.89], [1.12, 8.99, 28.03], [-2.16, 10.93, 28.5], [-3.21, 4.8, 28.21], [-0.04, 6.7, 29.03], [-0.98, 0.63, 28.71], [-3.28, 8.56, 29.52], [-4.6, 2.76, 29.34], [-0.01, 10.58, 30.0], [-5.68, 0.65, 30.5], [-4.32, 6.22, 29.97], [-4.53, 4.36, 31.68], [1.56, 8.72, 6.66], [-5.45, 6.74, 8.08], [-6.51, 0.54, 7.79], [-9.97, 2.43, 8.32], [-5.24, 10.23, 8.73], [-6.59, 4.42, 8.76], [-11.13, 0.4, 9.44], [-9.87, 6.23, 9.3], [-6.59, 8.08, 9.94], [-7.75, 2.01, 9.63], [-10.98, 3.92, 10.25], [-9.85, 9.91, 10.34], [-6.56, 11.68, 10.66], [-7.66, 5.76, 10.83], [-12.23, 1.73, 11.34], [-11.0, 7.62, 11.36], [-8.79, 3.55, 11.76], [-12.1, 5.36, 12.3], [-11.05, 11.36, 12.3], [-8.83, 7.18, 12.82], [-5.45, 9.09, 13.31], [-9.91, 4.92, 13.81], [-8.81, 10.91, 13.83], [-7.71, 0.8, 14.35], [-9.91, 8.65, 14.83], [-11.03, 2.71, 14.87], [-6.59, 10.47, 15.32], [-7.71, 4.53, 15.35], [-10.99, 6.36, 15.81], [-12.14, 0.42, 15.83], [-8.82, 2.28, 16.34], [-7.74, 8.26, 16.36], [-11.01, 10.09, 16.83], [-12.14, 4.15, 16.85], [-7.7, 11.91, 17.31], [-8.82, 5.97, 17.35], [-6.6, 1.9, 17.83], [-9.92, 3.72, 18.34], [-8.82, 9.7, 18.36], [-6.64, 5.53, 18.87], [-9.89, 7.44, 19.36], [-7.72, 3.27, 19.86], [-6.62, 9.26, 19.88], [-9.93, 11.07, 20.4], [-7.72, 7.0, 20.88], [-8.83, 1.06, 20.92], [-11.04, 8.82, 21.37], [-12.16, 2.88, 21.4], [-8.8, 4.71, 21.86], [-7.72, 10.69, 21.88], [-6.62, 0.63, 22.39], [-5.54, 6.61, 22.41], [-8.82, 8.44, 22.88], [-9.94, 2.5, 22.9], [-5.5, 10.26, 23.36], [-6.62, 4.32, 23.4], [-11.05, 0.25, 23.88], [-7.72, 2.07, 24.39], [-6.62, 8.05, 24.41], [-11.09, 3.88, 24.92], [-7.7, 5.79, 25.41], [-12.17, 1.61, 25.81], [-11.07, 7.62, 26.0], [-7.72, 9.44, 26.54], [-12.18, 5.34, 26.85], [-10.93, 11.17, 26.92], [-8.85, 7.18, 27.38], [-9.97, 1.23, 27.56], [-6.69, 3.05, 27.85], [-5.52, 9.01, 27.97], [-8.78, 10.89, 28.57], [-9.9, 4.82, 28.25], [-6.64, 6.7, 28.97], [-7.62, 0.64, 28.68], [-9.91, 8.51, 29.63], [-11.24, 2.73, 29.32], [-6.56, 10.56, 30.02], [-12.26, 0.57, 30.51], [-11.06, 6.17, 30.07], [-11.1, 4.17, 31.69], [-0.93, 4.56, 41.34], [-1.49, 1.58, 36.98], [-1.18, 3.76, 31.32], [-5.73, 2.57, 41.34], [-4.07, 11.51, 36.98], [-7.77, 3.92, 31.06], [-10.53, 0.58, 41.34], [-8.87, 9.53, 36.98], [-9.55, 0.76, 32.73], [0.18, 10.52, 41.34], [-0.38, 7.54, 36.98], [-2.45, 9.99, 32.57], [-4.62, 8.53, 41.34], [-5.18, 5.55, 36.98], [-7.19, 7.96, 32.2], [-9.42, 6.54, 41.34], [-9.98, 3.56, 36.98], [-11.27, 10.03, 32.64]], "relaxed_positions_A": [[-5.08, 8.72, 6.66], [1.2, 6.74, 8.08], [-13.16, 0.54, 7.79], [-3.32, 2.43, 8.32], [1.41, 10.23, 8.73], [0.06, 4.42, 8.76], [-4.48, 0.4, 9.44], [-3.23, 6.23, 9.3], [0.06, 8.08, 9.94], [-1.1, 2.01, 9.63], [-4.33, 3.92, 10.25], [-3.21, 9.91, 10.34], [0.09, 11.68, 10.66], [-1.02, 5.76, 10.83], [-5.59, 1.73, 11.34], [-4.35, 7.62, 11.36], [-2.15, 3.55, 11.76], [-5.45, 5.36, 12.3], [-4.4, 11.36, 12.3], [-2.19, 7.18, 12.82], [1.2, 9.09, 13.31], [-3.27, 4.92, 13.81], [-2.17, 10.91, 13.83], [-1.06, 0.8, 14.35], [-3.27, 8.65, 14.83], [-4.38, 2.71, 14.87], [0.05, 10.47, 15.32], [-1.07, 4.53, 15.35], [-4.35, 6.36, 15.81], [-5.49, 0.42, 15.83], [-2.17, 2.28, 16.34], [-1.09, 8.26, 16.36], [-4.37, 10.09, 16.83], [-5.49, 4.15, 16.85], [-1.06, 11.91, 17.31], [-2.17, 5.97, 17.35], [0.04, 1.9, 17.83], [-3.27, 3.72, 18.34], [-2.17, 9.7, 18.36], [0.01, 5.53, 18.87], [-3.25, 7.44, 19.36], [-1.07, 3.27, 19.86], [0.03, 9.26, 19.88], [-3.28, 11.07, 20.4], [-1.07, 7.0, 20.88], [-2.19, 1.06, 20.92], [-4.39, 8.82, 21.37], [-5.52, 2.88, 21.4], [-2.15, 4.71, 21.86], [-1.07, 10.69, 21.88], [0.03, 0.63, 22.39], [1.11, 6.61, 22.41], [-2.17, 8.44, 22.88], [-3.3, 2.5, 22.9], [1.14, 10.26, 23.36], [0.03, 4.32, 23.4], [-4.4, 0.25, 23.88], [-1.07, 2.07, 24.39], [0.03, 8.05, 24.41], [-4.44, 3.88, 24.92], [-1.05, 5.79, 25.41], [-5.52, 1.61, 25.82], [-4.42, 7.62, 25.95], [-1.05, 9.45, 26.51], [-5.52, 5.34, 26.82], [-4.31, 11.19, 26.85], [-2.18, 7.2, 27.35], [-3.33, 1.26, 27.55], [-0.07, 3.03, 27.89], [1.13, 8.99, 28.02], [-2.16, 10.9, 28.47], [-3.2, 4.81, 28.22], [-0.04, 6.7, 29.03], [-1.0, 0.62, 28.7], [-3.27, 8.56, 29.52], [-4.59, 2.76, 29.33], [-0.01, 10.58, 30.0], [-5.69, 0.66, 30.48], [-4.32, 6.23, 29.98], [-4.51, 4.37, 31.68], [1.56, 8.72, 6.66], [-5.45, 6.74, 8.08], [-6.51, 0.54, 7.79], [-9.97, 2.43, 8.32], [-5.24, 10.23, 8.73], [-6.59, 4.42, 8.76], [-11.13, 0.4, 9.44], [-9.87, 6.23, 9.3], [-6.59, 8.08, 9.94], [-7.75, 2.01, 9.63], [-10.98, 3.92, 10.25], [-9.85, 9.91, 10.34], [-6.56, 11.68, 10.66], [-7.66, 5.76, 10.83], [-12.23, 1.73, 11.34], [-11.0, 7.62, 11.36], [-8.79, 3.55, 11.76], [-12.1, 5.36, 12.3], [-11.05, 11.36, 12.3], [-8.83, 7.18, 12.82], [-5.45, 9.09, 13.31], [-9.91, 4.92, 13.81], [-8.81, 10.91, 13.83], [-7.71, 0.8, 14.35], [-9.91, 8.65, 14.83], [-11.03, 2.71, 14.87], [-6.59, 10.47, 15.32], [-7.71, 4.53, 15.35], [-10.99, 6.36, 15.81], [-12.14, 0.42, 15.83], [-8.82, 2.28, 16.34], [-7.74, 8.26, 16.36], [-11.01, 10.09, 16.83], [-12.14, 4.15, 16.85], [-7.7, 11.91, 17.31], [-8.82, 5.97, 17.35], [-6.6, 1.9, 17.83], [-9.92, 3.72, 18.34], [-8.82, 9.7, 18.36], [-6.64, 5.53, 18.87], [-9.89, 7.44, 19.36], [-7.72, 3.27, 19.86], [-6.62, 9.26, 19.88], [-9.93, 11.07, 20.4], [-7.72, 7.0, 20.88], [-8.83, 1.06, 20.92], [-11.04, 8.82, 21.37], [-12.16, 2.88, 21.4], [-8.8, 4.71, 21.86], [-7.72, 10.69, 21.88], [-6.62, 0.63, 22.39], [-5.54, 6.61, 22.41], [-8.82, 8.44, 22.88], [-9.94, 2.5, 22.9], [-5.5, 10.26, 23.36], [-6.62, 4.32, 23.4], [-11.05, 0.25, 23.88], [-7.72, 2.07, 24.39], [-6.62, 8.05, 24.41], [-11.09, 3.88, 24.92], [-7.7, 5.79, 25.41], [-12.17, 1.6, 25.83], [-11.08, 7.61, 25.99], [-7.72, 9.43, 26.53], [-12.18, 5.33, 26.85], [-10.94, 11.17, 26.9], [-8.84, 7.18, 27.38], [-9.98, 1.22, 27.54], [-6.69, 3.05, 27.85], [-5.51, 9.02, 27.97], [-8.79, 10.85, 28.54], [-9.89, 4.82, 28.26], [-6.63, 6.7, 28.97], [-7.64, 0.64, 28.66], [-9.91, 8.49, 29.63], [-11.24, 2.72, 29.3], [-6.56, 10.58, 30.01], [-12.28, 0.58, 30.49], [-11.07, 6.17, 30.07], [-11.09, 4.17, 31.69], [-0.94, 4.58, 41.28], [-1.5, 1.6, 36.92], [-1.16, 3.78, 31.36], [-5.74, 2.59, 41.28], [-4.07, 11.53, 36.92], [-7.76, 3.97, 31.07], [-10.54, 0.6, 41.28], [-8.87, 9.55, 36.92], [-9.56, 0.82, 32.69], [0.17, 10.54, 41.28], [-0.38, 7.56, 36.92], [-2.47, 10.02, 32.55], [-4.63, 8.55, 41.28], [-5.18, 5.57, 36.92], [-7.22, 7.97, 32.16], [-9.43, 6.57, 41.28], [-9.98, 3.59, 36.92], [-11.23, 10.02, 32.58]], "largest_force_eV_per_A": 0.026}, "notes_on_the_results": {"warnings": ["The Fermi level has reached r²SCAN's own conduction band, whose carriers hold it back, so the barriers are less sure. The edges are read just behind the relaxed atoms.", "The joined cell has rearranged, moving an atom of Cs in Cs by 3.9 Å, and another search could end elsewhere."]}, "run_times": ["structure search with the learned potential PET-MAD and D3 (178 atoms): 243 s on 16 vCPUs (AMD EPYC).", "r²SCAN+rVV10 potentials and edges of a bulk crystal in our DFT code (20 atoms): 9 s on 16 vCPUs (AMD EPYC).", "HSE06 band edges of a bulk crystal in our DFT code (20 atoms): 35 s on 60 vCPUs (AMD EPYC).", "r²SCAN+rVV10 relaxation of a slab in our DFT code (178 atoms): 3,380 s on 60 vCPUs (Intel Xeon).", "r²SCAN+rVV10 single point of a slab in our DFT code (178 atoms): 9,152 s on 60 vCPUs (Intel Xeon).", "r²SCAN+rVV10 relaxation of a slab in our DFT code (160 atoms): 407 s on 16 vCPUs (AMD EPYC).", "r²SCAN+rVV10 single point of a slab in our DFT code (160 atoms): 419 s on 60 vCPUs (Intel Xeon).", "r²SCAN+rVV10 relaxation of a slab in our DFT code (18 atoms): 68 s on 16 vCPUs (AMD EPYC).", "r²SCAN+rVV10 single point of a slab in our DFT code (18 atoms): 133 s on 16 vCPUs (Intel Xeon)."]}